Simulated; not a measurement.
{"title": "Au dissolved in V₂AlC", "series": ["Au in conducting carbides, between the sites", "Au in conducting carbides, on a metal's site", "Au in conducting carbides, on a non-metal's site", "Guests in V₂AlC, between the sites", "Guests in V₂AlC, on the Al site", "Guests in V₂AlC, on the C site", "Guests in V₂AlC, on the V site"], "method": "Plane-wave PAW DFT in our DFT code, in a neutral periodic cell of the ideal crystal, of fixed size, at 0 K, with no zero-point energy or spin–orbit coupling. The learned potential PET-OMat-S 1.0 proposed starting structures, and gives none of the values. r²SCAN relaxed them with quicker settings: a 2×2×2 k-mesh, a smearing of 0.2 eV, coarser grids, larger cores for a host's late metals, and plane waves that fade out around 390 eV. r²SCAN's energies are single points at those structures, on a 6×6×5 mesh (interpolated from a coarser one) with that cutoff at 450 eV and a search for lower electronic and magnetic states, and are extrapolated from a smearing of 0.1 eV to none. PBEsol, RPBE and optB86b-vdW gave single points on the coarse mesh, with spin only where r²SCAN has moments and with those structures stretched to each one's own lattice, and take r²SCAN's correction for the mesh.", "definitions": "A solution energy is that of putting one guest atom in the crystal, and is positive where that costs energy. The guest comes from face-centred cubic Au. A removed host atom joins its own pure element (body-centred cubic V; face-centred cubic Al; diamond), so energies for different sites aren't for one equilibrium. A relaxation volume is by how much the defect would swell the crystal at a fixed shape (which the bulk modulus also assumes), from the cell's pressure. The strain energy is roughly what that swelling would take off the solution energy, and hasn't been taken off.", "known_errors": "These solution energies haven't been checked against measurements. In tests, a final mesh 1.6 times as dense moved 9 solution energies by 0.03 eV on average (0.9% of their size, and 0.06 eV at most). Cells of twice the size moved 15 solution energies by 0.05 eV on average (1.4% of their size, and 0.19 eV at most). VASP in our DFT code's place moved 9 solution energies by 0.01 eV on average (0.3% of their size, and 0.03 eV at most).", "host": {"name": "V₂AlC", "structure": "layered MAX phase", "space_group": "P6_3/mmc (194)", "r²SCAN lattice constants, Å": [2.886, 2.886, 13.119], "r²SCAN bulk modulus, GPa": 185, "supercell": "128 sites, at least 11.54 Å from their images", "formation energy, eV per atom": {"r²SCAN": -0.62, "PBEsol": -0.58, "RPBE": -0.56, "optB86b-vdW": -0.57}}, "sites": {"on the V site": {"solution energy, eV": {"against pure V": {"r²SCAN": 3.25, "PBEsol": 3.24, "RPBE": 3.13, "optB86b-vdW": 3.16}}, "agreement": "r²SCAN, PBEsol, RPBE and optB86b-vdW put it from 3.13 to 3.25 eV, a spread of 4% of r²SCAN's value.", "in r²SCAN": {"guest's nearest atoms' distances, Å": {"C": [2.43, 2.43, 2.43], "Al": [2.48, 2.48, 2.48], "V": [2.93, 2.93, 2.93, 2.93, 2.93, 2.93]}, "guest's moment, μB": 0.0, "relaxation volume, Å³": 7.2, "those distances in the perfect crystal, Å": {"C": [2.01, 2.01, 2.01]}, "guest's distance from the site, Å": 0.52, "largest move of a host atom, Å": 0.15, "strain energy of the fixed cell, eV": 0.02, "atoms around the guest (x y z from it, Å)": "C 1.50 0.87 -1.70; C -1.50 0.86 -1.70; C 0.00 -1.73 -1.70; Al 0.00 1.79 1.72; Al 1.55 -0.90 1.72; Al -1.55 -0.90 1.72; V 2.87 0.02 -0.56; V 1.45 2.48 -0.56; V -1.46 2.48 -0.55; V 1.42 -2.50 -0.55; V -1.42 -2.50 -0.56; V -2.88 0.02 -0.56; V 0.00 1.64 -2.77; V 1.42 -0.82 -2.77; V -1.43 -0.82 -2.77"}}, "on the Al site": {"solution energy, eV": {"against pure Al": {"r²SCAN": 0.53, "PBEsol": 0.34, "RPBE": 0.39, "optB86b-vdW": 0.4}}, "agreement": "r²SCAN, PBEsol, RPBE and optB86b-vdW put it from 0.34 to 0.53 eV, a spread of 36% of r²SCAN's value.", "in r²SCAN": {"guest's nearest atoms' distances, Å": {"V": [2.77, 2.77, 2.77, 2.77, 2.77, 2.77], "Al": [2.84, 2.84, 2.84, 2.84, 2.84, 2.84]}, "guest's moment, μB": 0.0, "relaxation volume, Å³": 3.9, "those distances in the perfect crystal, Å": {"V": [2.72, 2.72, 2.72, 2.72, 2.72, 2.72], "Al": [2.89, 2.89, 2.89, 2.89, 2.89, 2.89]}, "guest's distance from the site, Å": 0.0, "largest move of a host atom, Å": 0.05, "strain energy of the fixed cell, eV": 0.01, "atoms around the guest (x y z from it, Å)": "V 0.00 -1.68 -2.20; V -1.45 0.84 -2.20; V 0.00 -1.68 2.20; V -1.45 0.84 2.20; V 1.45 0.84 -2.20; V 1.45 0.84 2.20; Al -1.42 -2.45 0.00; Al -2.84 0.00 0.00; Al -1.41 2.46 0.00; Al 1.42 -2.46 0.00; Al 2.84 0.00 0.00; Al 1.42 2.46 0.00"}}, "on the C site": {"solution energy, eV": {"against pure C": {"r²SCAN": 7.3, "PBEsol": 7.17, "RPBE": 6.84, "optB86b-vdW": 7.03}}, "agreement": "r²SCAN, PBEsol, RPBE and optB86b-vdW put it from 6.84 to 7.30 eV, a spread of 6% of r²SCAN's value.", "in r²SCAN": {"guest's nearest atoms' distances, Å": {"V": [2.29, 2.29, 2.29, 2.83, 2.83, 2.83], "Al": [2.75, 2.75, 2.75]}, "guest's moment, μB": 0.0, "relaxation volume, Å³": 23.9, "those distances in the perfect crystal, Å": {"V": [2.01, 2.01, 2.01, 2.01, 2.01, 2.01]}, "guest's distance from the site, Å": 1.15, "largest move of a host atom, Å": 0.64, "strain energy of the fixed cell, eV": 0.22, "atoms around the guest (x y z from it, Å)": "V 0.00 2.29 0.11; V 1.98 -1.14 0.10; V -1.98 -1.14 0.10; Al -1.47 0.86 2.16; Al 0.01 -1.70 2.16; Al 1.48 0.86 2.16; V 1.45 0.84 -2.28; V 0.00 -1.67 -2.28; V -1.44 0.84 -2.28; C -1.45 -2.54 -1.19; C -2.92 0.02 -1.19; C 1.46 -2.54 -1.19; C -1.47 2.53 -1.19; C 1.48 2.53 -1.19; C 2.93 0.01 -1.19; V 0.00 -3.32 -0.07; V -2.87 1.66 -0.07; V 2.88 1.66 -0.07"}}, "added, as an interstitial": {"solution energy, eV": {"r²SCAN": 3.06, "PBEsol": 2.95, "RPBE": 2.89, "optB86b-vdW": 2.89}, "agreement": "r²SCAN, PBEsol, RPBE and optB86b-vdW put it from 2.89 to 3.06 eV, a spread of 6% of r²SCAN's value.", "in r²SCAN": {"form": "The guest lies off the sites, 1.67 Å from the nearest.", "guest's nearest atoms' distances, Å": {"Al": [2.24, 2.24, 2.24], "V": [2.74, 2.74, 2.74, 2.74, 2.74, 2.74]}, "guest's moment, μB": 0.0, "relaxation volume, Å³": 21.0, "atoms around the guest (x y z from it, Å)": "Al -1.94 1.13 0.00; Al 0.01 -2.24 0.00; Al 1.94 1.12 0.00; V -1.45 -0.84 -2.17; V -1.45 -0.84 2.17; V 0.00 1.67 -2.17; V 0.00 1.67 2.17; V 1.45 -0.84 -2.17; V 1.45 -0.84 2.17; C 0.00 0.00 3.29; C 0.00 0.00 -3.29; Al -2.91 -1.68 0.00; Al 0.00 3.36 0.00; Al 2.92 -1.68 0.00", "strain energy of the fixed cell, eV": 0.17}}}, "run_times": ["r²SCAN relaxation of the perfect supercell, in our DFT code (128 atoms): 65 s on 16 vCPUs (AMD EPYC).", "r²SCAN single points at the full cutoff, on the fine mesh with a search for lower electronic states, and on the coarse mesh, in our DFT code (128 atoms): 1,076 s on 16 vCPUs (AMD EPYC).", "single points in PBEsol, RPBE, optB86b-vdW, in our DFT code (128 atoms): 137 s on 8 vCPUs (AMD EPYC).", "relaxations of a reference crystal or molecule in each functional, in our DFT code, 10 runs (1 to 8 atoms): 5 to 43 s each on 8 vCPUs (AMD EPYC, Intel Xeon).", "a search for single sites' forms with the learned potential PET-OMat-S 1.0, which only proposes structures, 3 runs (128 atoms): 67 to 94 s each on 4 vCPUs (AMD EPYC, Intel Xeon).", "r²SCAN relaxations of one site, in our DFT code, 3 runs (128 atoms): 110 to 112 s each on 8 vCPUs (AMD EPYC 9755).", "r²SCAN single points at the full cutoff, on the fine mesh with a search for lower electronic states, and on the coarse mesh, in our DFT code, 7 runs (128 to 129 atoms): 43 to 68 s each on one H100.", "single points in PBEsol, RPBE, optB86b-vdW, in our DFT code, 4 runs (128 to 129 atoms): 12 to 38 s each on one H100.", "a search for forms and paths with the learned potential PET-OMat-S 1.0, which only proposes structures (129 atoms): 1,657 s on 8 vCPUs (Intel Xeon).", "a stretch of the search for the lowest path, which is many r²SCAN relaxations and elastic bands, in our DFT code (129 atoms): 447 s on one H100."]}